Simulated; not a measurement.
{"formula": "Ba6Lu2Mo3O18", "space_group": "R-3m", "property": "Bader charges", "method": {"name": "r²SCAN, with Bader's analysis of the density", "program": "our DFT code", "known_error": "In our tests on over 100 crystals, our DFT code's and VASP's mean charges of an element differed by 0.01 e in the median, and by about 0.3 e at most, in perchlorates, where our DFT code's match a calculation with all the electrons."}, "notes": ["Sites are numbered by element in the order of the structure's list, and are given only where an element's atoms differ by 0.05 e or more.", "A Bader charge is not an oxidation state: in a salt it's usually smaller, and in an alloy it also counts how the atoms share the space.", "Our own script averages the atoms' charges, and gives any maximum of the density on a bond between two like atoms of a non-metal or metalloid to those atoms.", "The remaining notes are on the crystal's structure and ground state.", "The gap in r²SCAN is typically 20 to 30% too narrow, by our tests."], "structure": {"cell": {"a": 5.85, "c": 42.529}, "sites": [["Ba", "6c", 0, 0, 0.0871], ["Ba", "6c", 0, 0, 0.1887], ["Ba", "6c", 0, 0, 0.3638], ["Lu", "6c", 0, 0, 0.2753], ["Mo", "3a", 0, 0, 0], ["Mo", "6c", 0, 0, 0.4493], ["O", "18h", 0.1558, 0.8442, 0.4183], ["O", "18h", 0.1558, 0.8442, 0.9741], ["O", "18h", 0.1579, 0.8421, 0.5302]], "relaxed_in": "r²SCAN", "starting_structure": "a guess, made by putting other elements into another crystal's structure, and relaxing or resizing it with learned potentials"}, "values": {"mean_charges_e": {"Ba": 1.61, "Lu": 2.17, "Mo": 2.85, "O": -1.25}, "charges_of_unlike_sites_e": {"O1": -1.35, "O2": -1.27, "O3": -1.14}, "mean_basin_volumes_Å3": {"Ba": 22.2, "Lu": 11.4, "Mo": 8.5, "O": 13.3}}, "ground_state": {"method": "r²SCAN", "program": "our DFT code", "energy_above_hull_meV_per_atom": 0, "magnetic_order": "none"}, "run_times": {"this_property": ["Our DFT code, r²SCAN single point with Bader charges (29 atoms, 100 k-points): 20 s on 16 vCPUs (Intel Xeon)."]}}